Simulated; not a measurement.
{"step": "CCHCHCHC(C)O* → CCHCHCC(C)O* + H*", "face": "Ir(211)", "method": "r²SCAN+rVV10 single points in two plane-wave PAW programs, our DFT code and VASP 6.6.1 (at 600 eV, mostly on its GW or hard potentials, with real-space projectors and from a rough start in RPBE), on a saddle and the minima on its two sides, as rev-vdW-DF2 made them from a learned potential's path. They share the slab of 72 atoms, the k-mesh and the smearing. Both values are without spin, so that they can be compared. rev-vdW-DF2 found no moment at the saddle, though r²SCAN may have a lower, magnetic state. The minima needn't be the lowest states of the reactants and products, and a star marks what is adsorbed. This tests the programs, and says nothing of the functional's own error.", "bonded": {"before": "C to 3 Ir (×2); C to 1 Ir (×3)", "top": "C to 3 Ir (×2); C to 1 Ir (×3); H to 1 Ir", "after": "C to 3 Ir (×2); C to 1 Ir (×2); C to 2 Ir; H to 2 Ir"}, "top_above_the_minimum_before_it_eV": {"our DFT code": 0.551, "VASP": 0.55, "difference": "0.001 eV, 0.2% of their mean size"}, "top_above_the_minimum_after_it_eV": {"our DFT code": 0.827, "VASP": 0.826, "difference": "0.001 eV, 0.1% of their mean size"}, "run_times": ["r²SCAN+rVV10 single point on a slab in our DFT code, with a search for lower electronic states, 3 runs (82 atoms): 421 to 1,007 s each on 16 vCPUs (Intel Xeon)."]}